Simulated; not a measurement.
{"reaction": "Mo(CH2CHCH2)Cp(CO)2 + HCl → Mo(CH2CHCH2)Cl(CO)2 + CpH", "what": "Protolysis in the gas: the Cl of HCl takes the place of Cp on Mo, and that leaves with its H.", "abbreviations": {"CpH": "cyclopentadiene, C5H6", "Cp": "cyclopentadienyl, C5H5", "CH2CHCH2": "allyl"}, "about": "One reaction of two uncharged molecules in the gas. The first is a precursor for atomic layer or chemical vapour deposition, a fragment of one or the product of its earlier exchanges, and the other a co-reactant, etchant, by-product or radical that it may meet. Such reactions run where doses overlap, and are only analogues of those on a surface. The reaction was listed by rule, so the same pair may react faster in another way, and its molecules may never have been made. Each is taken as a monomer, though some, such as BH3 and many of Al's, dimerise. Formulas show which atoms are joined, and no multiple bonds.", "method": {"program": "PySCF 2.15.1, in Gaussian basis sets with density fitting. Elements beyond Kr have scalar-relativistic core potentials, and lighter ones no relativity.", "search": "The learned potential OrbMol-v2 searched each molecule's shapes, conformers and spins. It sought the path from random guesses with the bonds half made, and by drawing the free molecules together, and followed each saddle down on both sides. Isomers of one complex are taken to interconvert freely.", "structures": "The lowest few forms of each molecule and the lowest path's saddles were relaxed in ωB97X-D3(BJ), in def2-TZVP with def2-SVP on C and H. So were that path's intermediates, and the reactants' complex and the deepest one where the potential binds them by over 34 kJ/mol, in one whole spin. That functional also gave the harmonic vibrations (by finite differences), the dipoles, the Mayer bond orders and the Hirshfeld charges, whose free atoms are spherical, spin-restricted Hartree–Fock ones.", "energies": "Single points on those structures in def2-TZVPD, with no counterpoise correction. ωB97M-V is the main method, and each molecule has the spin that is lowest in it. Open shells are unrestricted, and so is a singlet saddle, pair's complex or molecule with a partly filled d shell, where ωB97X-D3(BJ) finds that lower. Those states were tested for stability only in that functional, from which the others start. The d⁰ molecules of Cr, Ru and Os were tested too, unless a doubt says otherwise, but are taken as open shells only where all four functionals prefer that by 8 kJ/mol or more, since exact exchange favours it. Other singlet molecules are restricted and untested. r²SCAN has no exact exchange, and usually puts barriers too low. Spin–orbit coupling is left out, but for the levels of free O, OH and halogen atoms, which are from separate first-order PBE0 runs in our DFT code.", "thermal_terms": "Ideal gases at 1 bar, of rigid rotors with unscaled harmonic vibrations, each in one conformer. The entropy of modes under about 100 cm⁻¹ is damped by Grimme's formula. All the methods share these terms.", "rates": "Transition-state theory from the free reactants over each saddle, with Eckart's tunnelling. That is in series with their meeting, as hard spheres 5 Å across, and with the products' parting, by detailed balance with such a meeting (or for a single product, with its falling apart at kT/h). They're forward rates, in the limit of high pressure, with any complex in a steady state. An error of 10 kJ/mol changes one eightfold at 300 °C. The shared entropies' error can be tenfold too, and isn't in the spread."}, "known_errors": ["Against measurements on small molecules, ωB97M-V missed three of our five marks. Its reaction enthalpies are off by 7 kJ/mol on average (8%) in 27 cases with no transition metal, which passed, and by 20 (24%) in 14 with one, which missed. Its 16 rates of abstraction are off threefold on average, which passed. Its 12 other rates are off twentyfold, and their changes between like cases by 106%, which missed. The worst are its only two of transition metals: Ti(NMe2)4 with NH3 is ten million times too slow, for no known reason, and Fe(CO)4 with H2, which changes spin, 20,000 times too fast. Its 20 activation energies are off by 7 kJ/mol (42%), which missed. In that order CCSD(T), which lacks that Ti case, is off by 6%, 16%, elevenfold, eightfold and 21%. Four more cases have no calculated rate. Nearly all the rates are of silanes and germanes, and none is of Mo, W, Ru, Rh or Ir, nor of an exchange between centres, a silylation, an addition to an oxo or a transfer of O.", "In 47 random cases with a rate, most of them small, a separate search from other random starts gave one over ten times higher in 1 (2%), by 300,000 times, and over ten times lower in 2.", "DFT refines only the potential's lowest saddle for a stage, unless that fails. "], "molecules": {"Mo(CH2CHCH2)Cp(CO)2": {"spin": "singlet", "reacting_bonds": ["Mo–C 2.29 Å, order 0.44; summed over that group's 5 donor atoms, 1.94"], "charges_e": ["Mo +0.38"], "dipole_D": 3.95, "symmetry_number": 1}, "HCl": {"spin": "singlet", "reacting_bonds": ["H–Cl 1.28 Å, order 0.99"], "dipole_D": 1.26, "symmetry_number": 1}, "Mo(CH2CHCH2)Cl(CO)2": {"spin": "singlet", "reacting_bonds": ["Mo–Cl 2.30 Å, order 0.95"], "charges_e": ["Mo +0.48"], "dipole_D": 4.4, "symmetry_number": 1}, "CpH": {"spin": "singlet", "reacting_bonds": ["H–C 1.11 Å, order 0.92"], "dipole_D": 0.49, "symmetry_number": 2}}, "reaction_enthalpy_at_298_K_kJ_mol": {"ωB97M-V": 120.3, "PW6B95-D3(BJ)": 117.4, "PBE0-D3(BJ)": 109.9, "r²SCAN-D4": 101.2, "range": "19.1 kJ/mol, 17% of their mean size", "signs": "agree"}, "of_which_zero_point_kJ_mol": 4.7, "reaction_entropy_at_298_K_J_mol_K": 50.1, "ωB97M-V_reaction_free_energy_at_1_bar_kJ_mol": {"100 °C": 101.6, "200 °C": 96.7, "300 °C": 92.0, "400 °C": 87.4}, "paths": [{"whole_spin": "singlet", "tries": 184, "path": "The lowest found. A lower one may exist.", "stages": [{"saddle_between": "the reactants' complex and the products' complex, by descents in DFT", "imaginary_mode_cm-1": "264i", "enthalpy_over_the_free_reactants_at_298_K_kJ_mol": {"ωB97M-V": 128.2, "PW6B95-D3(BJ)": 116.7, "PBE0-D3(BJ)": 115.7, "r²SCAN-D4": 105.9, "range": "22.3 kJ/mol, 19% of their mean size", "signs": "agree"}, "of_which_zero_point_kJ_mol": 3.8, "entropy_at_298_K_J_mol_K": -143.4, "parting": ["Mo–C 2.30 Å, order 0.44; summed over that group's 5 donor atoms, 2.02", "H–Cl 1.92 Å, order 0.30"], "forming": ["Mo–Cl 3.50 Å, order 0.17", "H–C 1.23 Å, order 0.62"], "charge_on_the_first_reactants_atoms_e": 0.49, "structure_Å": "Mo 0.00 0.00 0.00; C -0.77 2.09 -0.66; H -0.69 2.16 -1.75; H -1.70 2.43 -0.21; C 0.39 2.20 0.13; H 0.27 2.49 1.18; C 1.60 1.66 -0.34; H 2.47 1.66 0.32; H 1.83 1.66 -1.41; C 0.13 -0.66 2.29; H 0.06 -0.69 3.39; C 1.47 -0.67 1.64; H 2.30 -0.05 1.96; C 1.52 -1.63 0.62; H 2.39 -1.87 0.01; C 0.22 -2.25 0.52; H -0.05 -3.04 -0.18; C -0.61 -1.65 1.47; H -1.66 -1.88 1.63; C -1.95 -0.07 -0.55; O -3.04 -0.15 -0.88; C 0.43 -0.45 -1.83; O 0.72 -0.76 -2.90; Cl -2.02 1.55 2.41; H -0.51 0.38 2.18"}], "lowest_complexes_found": [{"what": "the products' complex", "enthalpy_over_the_free_reactants_at_298_K_kJ_mol": {"ωB97M-V": 26.0, "PW6B95-D3(BJ)": 23.8, "PBE0-D3(BJ)": 26.8, "r²SCAN-D4": 24.4, "range": "3.0 kJ/mol, 12% of their mean size", "signs": "agree"}, "entropy_at_298_K_J_mol_K": -150.0, "parting": ["Mo–C 2.24 Å, order 0.57; summed over that group's 5 donor atoms, 2.50", "H–Cl 2.48 Å, order 0.02"], "forming": ["Mo–Cl 2.55 Å, order 0.86", "H–C 1.10 Å, order 0.94"], "charge_on_the_first_reactants_atoms_e": 0.3}]}], "rates": {"°C": [100, 200, 300, 400], "log10_rate_constant_cm3_per_molecule_and_s": {"ωB97M-V": [-31.9, -27.9, -25.3, -23.5], "PW6B95-D3(BJ)": [-30.3, -26.7, -24.3, -22.6], "PBE0-D3(BJ)": [-30.1, -26.5, -24.2, -22.5], "r²SCAN-D4": [-28.7, -25.5, -23.3, -21.8], "range": [3.2, 2.4, 2.0, 1.7]}, "ωB97M-V_log10_chance_per_collision": [-22.4, -18.6, -16.0, -14.2], "ωB97M-V_limited_at_300_°C_by": "a saddle", "ωB97M-V_tunnelling_factor_at_the_highest_saddle": [1.0, 1.0, 1.0, 1.0]}, "run_times": ["search over shapes, conformers and spins, with the learned potential OrbMol-v2, 4 runs (2 to 23 atoms): 10 to 249 s each on 4 vCPUs (AMD EPYC).", "ωB97X-D3(BJ) relaxations and vibrations, and single points in four functionals, in PySCF, 2 runs (14 to 23 atoms): 2,942 to 3,200 s each on 8 vCPUs (AMD EPYC, Intel Xeon).", "ωB97X-D3(BJ) relaxations and vibrations, and single points in four functionals, in PySCF, 2 runs (2 to 11 atoms): 8 to 154 s each on 4 vCPUs (AMD EPYC).", "search for a reaction's path, with the learned potential OrbMol-v2, 2 runs (25 atoms): 986 to 1,121 s each on 16 vCPUs (AMD EPYC, Intel Xeon).", "ωB97X-D3(BJ) saddle search and vibrations, and single points in four functionals, in PySCF (25 atoms): 7,025 s on 16 vCPUs (AMD EPYC).", "ωB97X-D3(BJ) relaxation of a complex, its vibrations, and single points in four functionals, in PySCF (25 atoms): 3,370 s on 16 vCPUs (AMD EPYC)."]}